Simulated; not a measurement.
{"material": "Fm-3m ZrO₂(111) on Cmc2₁ K₂S₃(110)", "family": "junctions of semiconductors and insulators", "design": {"substrate": "K2S3", "film": "ZrO2 Fm-3m", "fit": 1}, "method": "One abrupt interface between two stoichiometric slabs in vacuum, at 0 K, with the film strained to the substrate. Indices are on the axes of each space group's standard setting. Each crystal was relaxed beforehand in r²SCAN+rVV10 in VASP. The learned potential PET-MAD ranked its faces and endings, and with D3 chose the arrangement, and but for magnetic metals and some other magnets set the film's thinning and inner displacements and each slab's far face, which DFT holds as they are. r²SCAN+rVV10 in our DFT code (PAW, 480 eV, dipole correction) relaxed up to 6 Å on each side of the interface, and the same atoms of each slab alone, for up to three pairs of endings. The values are those of the pair with the highest work of separation less the cost of its two cuts, which is the potential's less what the bare slabs gain in DFT. Band edges are those of the unstrained bulk crystals in HSE06, plus any spin–orbit shift from r²SCAN in VASP, lined up by the atoms' potentials in each slab's middle, and followed to the interface along any field there.", "check_against_measurements": {"summary": "The valence offsets were compared with published measurements on 103 pairs, whatever face was measured, and the conduction offsets on 40, many of them derived from measured gaps. They were 0.91 and 0.93 eV off (root mean square). Half of the valence offsets were within 0.38 eV, but 19 missed by over 1 eV, and the worst by 3.9 eV. Sorted afterwards, those with a face that is said to be made neutral by a partly filled plane, or with a warning of a field, did no better than predicting no change, and those with a gap of over 6 eV were about 1.2 eV off. The work and the dipole are unchecked. About a fifth of the library was added after this comparison: most of its magnets, ordered alloys and semimetals, every crystal of over 24 atoms, and those with Pr, Nd or a noble gas.", "properties": {"valence offset": {"bar": "missed, with a mean error in a change of 0.92 eV, against a bar of 0.35 and 1.76 for predicting no change", "least_change_taken_as_resolved": "0.95 eV"}, "conduction offset": {"bar": "missed, with a mean error in a change of 0.70 eV, against a bar of 0.35 and 1.42 for predicting no change", "least_change_taken_as_resolved": "0.95 eV"}}}, "known_limit": "Our DFT code often warns that a k-mesh, which is shifted off Γ, lacks the crystal's symmetry. For 107 bulk crystals with that warning, the HSE06 gaps were within 0.1 eV of VASP's. Its effect on the slabs is untested.", "warnings": ["Nothing tests how far the two crystals would react in time, or whether this interface could be grown. Other faces, endings or oxygen contents can give very different values."], "substrate": {"formula": "K2S3", "space_group": "Cmc2_1", "lattice_lengths_A": [7.272, 9.871, 7.346], "face": "(110)", "cells_in_the_ending": 1, "outer_planes_before_relaxing": "KS, S at 1.3 Å, KS at 2.0 Å, KS at 3.0 Å", "on_the_relaxed_bare_face": "each element's outermost atom lies at a depth of 0.0 Å for S and 0.1 Å for K", "hse06_gap_eV": 2.37, "r2scan_rvv10_gap_without_spin_orbit_coupling_eV": 1.57, "spin_orbit_coupling_included": false, "bare_ionisation_energy_eV": 4.4, "bare_electron_affinity_eV": 2.04}, "film": {"formula": "ZrO2", "space_group": "Fm-3m", "lattice_lengths_A": [5.081, 5.081, 5.081], "face": "(111)", "cells_in_the_ending": 1, "outer_planes_before_relaxing": "O, Zr at 0.7 Å, O at 1.5 Å, O at 2.9 Å", "on_the_relaxed_bare_face": "each element's outermost atom lies at a depth of 0.0 Å for O and 0.8 Å for Zr", "note": "The lattice lengths are the unstrained crystal's, and the bare levels the strained film's.", "hse06_gap_eV": 5.0, "r2scan_rvv10_gap_without_spin_orbit_coupling_eV": 3.89, "spin_orbit_coupling_included": true, "bare_ionisation_energy_eV": 7.94, "bare_electron_affinity_eV": 2.94}, "fit": "4 cells of ZrO₂(111) on 1 of K₂S₃(110), with [1-21] along [1-10], in 45.0 Å² and 124 atoms; the film is strained by +2.2% and −1.5% in the plane and −0.2% along its normal", "values": {"valence_offset_eV": -2.5, "conduction_offset_eV": 0.13, "work_of_separation_J_per_m2": 0.52, "shortest_distance_across_A": 2.72, "interface_dipole_eV": 1.03, "alignment": "between types I and II, as the two conduction edges are nearly level"}, "standard_errors": {}, "definitions": {"valence_offset_eV": "The film's valence edge less the substrate's.", "conduction_offset_eV": "The film's conduction edge less the substrate's.", "work_of_separation_J_per_m2": "The energy to part the interface into two relaxed slabs, with the film still strained.", "shortest_distance_across_A": "The shortest distance between an atom of the substrate and one of the film.", "interface_dipole_eV": "How far joining raises the film's levels against the substrate's, from where a common vacuum level puts them."}, "search": ["the learned potential PET-MAD, with D3's dispersion, relaxed 32 placings, and has a work of separation of 0.59 J/m² for this one", "K₂S₃ ends, before relaxing and in one cell of its face, in KS, S at 1.3 Å, KS at 2.0 Å, KS at 3.0 Å", "ZrO₂ ends, before relaxing and in one cell of its face, in O, Zr at 0.7 Å, O at 1.5 Å, O at 2.9 Å"], "other_endings": [], "bonding": "shortest distance across 2.72 Å (Zr–S, the film's atom first); contacts within 1.17 times their covalent radii and 0.7 Å of both atoms' shortest: Zr–S 2.2 per nm² at 2.72 Å, O–K 6.7 per nm² at 2.77–3.07 Å, Zr–K 4.4 per nm² at 3.21–4.02 Å", "structure": {"cell_A": [[6.13, 0.0, 0.0], [0.0, 7.346, 0.0], [0.0, 0.0, 57.6]], "symbols": "K S S K S S K S S K K S S K S S K S S K K S S K S S K S S K K S S K S S K S S K O Zr O O Zr O O Zr O O Zr O O Zr O O Zr O O Zr O O Zr O O Zr O O Zr O O Zr O O Zr O O Zr O O Zr O O Zr O O Zr O O Zr O O Zr O O Zr O O Zr O O Zr O O Zr O O Zr O O Zr O O Zr O O Zr O O Zr O O Zr O", "substrate_atoms": 40, "positions_from_the_learned_potential_A": [[5.37, 0.17, 7.27], [2.32, 0.84, 7.17], [1.28, 2.2, 8.33], [2.0, 5.57, 9.02], [5.08, 4.87, 9.15], [0.63, 1.19, 10.05], [3.71, 2.01, 10.17], [4.52, 6.03, 10.79], [3.16, 4.86, 11.88], [0.1, 3.68, 12.1], [1.27, 0.01, 12.96], [4.37, 1.19, 13.18], [3.02, 2.36, 14.25], [3.82, 5.72, 14.84], [0.78, 4.86, 15.05], [2.39, 1.19, 15.86], [5.48, 2.04, 16.07], [0.16, 6.04, 16.66], [4.94, 4.86, 17.73], [1.91, 3.68, 17.95], [3.09, 0.01, 18.82], [0.05, 1.19, 19.03], [4.83, 2.36, 20.1], [5.64, 5.72, 20.7], [2.6, 4.86, 20.91], [4.21, 1.19, 21.71], [1.17, 2.04, 21.92], [1.98, 6.04, 22.52], [0.63, 4.86, 23.59], [3.72, 3.68, 23.8], [4.89, 0.04, 24.65], [1.91, 1.21, 24.9], [0.51, 2.35, 25.95], [1.29, 5.72, 26.57], [4.31, 4.93, 26.64], [5.9, 1.09, 27.43], [2.81, 1.7, 28.25], [3.8, 5.99, 28.35], [2.67, 4.62, 29.47], [5.75, 3.68, 29.06], [4.21, 6.88, 50.43], [0.05, 6.87, 49.64], [5.22, 1.36, 48.9], [0.05, 6.87, 47.5], [5.16, 1.36, 46.76], [4.14, 6.87, 46.03], [5.11, 1.36, 44.56], [4.1, 6.88, 43.83], [0.02, 6.87, 43.1], [4.09, 6.87, 41.64], [0.01, 6.88, 40.91], [5.13, 1.36, 40.17], [0.01, 6.87, 38.71], [5.12, 1.37, 37.98], [4.11, 6.87, 37.25], [5.09, 1.37, 35.71], [4.06, 6.91, 35.07], [0.02, 6.68, 34.34], [4.19, 6.95, 32.77], [0.14, 6.63, 32.26], [4.75, 1.78, 31.09], [4.21, 3.2, 50.43], [0.05, 3.19, 49.64], [5.22, 5.04, 48.9], [0.05, 3.2, 47.5], [5.16, 5.04, 46.76], [4.14, 3.2, 46.03], [5.11, 5.04, 44.56], [4.1, 3.2, 43.83], [0.02, 3.2, 43.1], [4.09, 3.2, 41.64], [0.01, 3.2, 40.91], [5.13, 5.04, 40.17], [0.01, 3.2, 38.71], [5.12, 5.04, 37.98], [4.11, 3.2, 37.25], [5.07, 5.01, 35.83], [4.08, 3.26, 35.05], [6.07, 3.29, 34.29], [3.83, 3.32, 32.91], [6.02, 3.06, 32.18], [5.18, 5.02, 31.37], [1.15, 1.37, 50.43], [3.11, 1.36, 49.64], [2.16, 3.2, 48.9], [3.11, 1.36, 47.5], [2.1, 3.2, 46.76], [1.07, 1.36, 46.03], [2.05, 3.2, 44.56], [1.04, 1.37, 43.83], [3.09, 1.36, 43.1], [1.03, 1.36, 41.64], [3.08, 1.37, 40.91], [2.07, 3.2, 40.17], [3.07, 1.36, 38.71], [2.06, 3.2, 37.98], [1.05, 1.36, 37.25], [2.03, 3.17, 35.73], [1.02, 1.33, 35.06], [3.0, 1.3, 34.22], [0.64, 1.27, 32.99], [2.99, 1.47, 32.08], [1.64, 2.71, 31.12], [1.15, 5.04, 50.43], [3.11, 5.03, 49.64], [2.16, 6.87, 48.9], [3.11, 5.04, 47.5], [2.1, 6.87, 46.76], [1.07, 5.04, 46.03], [2.05, 6.87, 44.56], [1.04, 5.04, 43.83], [3.09, 5.04, 43.1], [1.03, 5.04, 41.64], [3.08, 5.04, 40.91], [2.07, 6.87, 40.17], [3.07, 5.04, 38.71], [2.06, 6.88, 37.98], [1.05, 5.04, 37.25], [2.02, 6.92, 35.81], [1.03, 4.99, 35.09], [3.08, 5.18, 34.35], [1.16, 4.91, 32.79], [3.2, 5.26, 32.11], [2.0, 6.99, 31.42]], "relaxed_positions_A": [[5.37, 0.17, 7.27], [2.32, 0.84, 7.17], [1.28, 2.2, 8.33], [2.0, 5.57, 9.02], [5.08, 4.87, 9.15], [0.63, 1.19, 10.05], [3.71, 2.01, 10.17], [4.52, 6.03, 10.79], [3.16, 4.86, 11.88], [0.1, 3.68, 12.1], [1.27, 0.01, 12.96], [4.37, 1.19, 13.18], [3.02, 2.36, 14.25], [3.82, 5.72, 14.84], [0.78, 4.86, 15.05], [2.39, 1.19, 15.86], [5.48, 2.04, 16.07], [0.16, 6.04, 16.66], [4.94, 4.86, 17.73], [1.91, 3.68, 17.95], [3.09, 0.01, 18.82], [0.05, 1.19, 19.03], [4.83, 2.36, 20.1], [5.64, 5.72, 20.7], [2.6, 4.86, 20.91], [4.21, 1.19, 21.71], [1.17, 2.04, 21.92], [1.98, 6.04, 22.52], [0.63, 4.86, 23.59], [3.72, 3.68, 23.8], [4.9, 0.04, 24.61], [1.92, 1.21, 24.93], [0.49, 2.34, 25.96], [1.28, 5.74, 26.53], [4.3, 4.93, 26.66], [5.91, 1.07, 27.46], [2.84, 1.75, 28.07], [3.78, 6.0, 28.36], [2.69, 4.61, 29.5], [5.78, 3.69, 29.04], [4.22, 6.87, 50.45], [0.05, 6.87, 49.66], [5.23, 1.36, 48.92], [0.05, 6.87, 47.52], [5.17, 1.36, 46.78], [4.15, 6.87, 46.05], [5.12, 1.36, 44.58], [4.11, 6.87, 43.85], [0.03, 6.87, 43.12], [4.1, 6.87, 41.66], [0.02, 6.87, 40.92], [5.14, 1.36, 40.19], [0.01, 6.87, 38.73], [5.13, 1.36, 38.0], [4.12, 6.87, 37.26], [5.09, 1.37, 35.74], [4.06, 6.9, 35.07], [0.02, 6.68, 34.36], [4.18, 6.93, 32.79], [0.13, 6.64, 32.27], [4.77, 1.76, 31.14], [4.22, 3.2, 50.45], [0.05, 3.19, 49.66], [5.23, 5.03, 48.92], [0.05, 3.2, 47.52], [5.17, 5.03, 46.78], [4.15, 3.2, 46.05], [5.12, 5.04, 44.58], [4.11, 3.2, 43.85], [0.03, 3.2, 43.12], [4.1, 3.2, 41.66], [0.02, 3.2, 40.92], [5.14, 5.04, 40.19], [0.01, 3.2, 38.73], [5.13, 5.04, 38.0], [4.12, 3.2, 37.26], [5.09, 5.0, 35.86], [4.07, 3.27, 35.05], [6.07, 3.29, 34.3], [3.82, 3.33, 32.92], [6.03, 3.07, 32.18], [5.2, 5.01, 31.4], [1.16, 1.36, 50.45], [3.12, 1.36, 49.66], [2.16, 3.2, 48.92], [3.12, 1.36, 47.52], [2.1, 3.2, 46.78], [1.08, 1.36, 46.05], [2.06, 3.2, 44.58], [1.04, 1.36, 43.85], [3.1, 1.36, 43.12], [1.04, 1.36, 41.66], [3.09, 1.36, 40.92], [2.08, 3.2, 40.19], [3.08, 1.36, 38.73], [2.07, 3.2, 38.0], [1.05, 1.36, 37.26], [2.03, 3.16, 35.76], [1.02, 1.33, 35.07], [3.01, 1.31, 34.24], [0.65, 1.27, 33.01], [2.99, 1.47, 32.09], [1.64, 2.73, 31.17], [1.16, 5.04, 50.45], [3.12, 5.03, 49.66], [2.16, 6.87, 48.92], [3.12, 5.03, 47.52], [2.1, 6.87, 46.78], [1.08, 5.03, 46.05], [2.06, 6.87, 44.58], [1.04, 5.04, 43.85], [3.1, 5.04, 43.12], [1.04, 5.04, 41.66], [3.09, 5.04, 40.92], [2.08, 6.87, 40.19], [3.08, 5.04, 38.73], [2.07, 6.87, 38.0], [1.05, 5.04, 37.26], [2.02, 6.92, 35.83], [1.04, 4.99, 35.09], [3.09, 5.17, 34.4], [1.17, 4.93, 32.82], [3.2, 5.25, 32.09], [2.01, 7.0, 31.45]], "largest_force_eV_per_A": 0.054}, "run_times": ["structure search with the learned potential PET-MAD and D3 (124 atoms): 289 s on 16 vCPUs (AMD EPYC).", "r²SCAN+rVV10 potentials and edges of a bulk crystal in our DFT code, 2 runs (3 to 10 atoms): 3 to 6 s each on 16 vCPUs (AMD EPYC).", "HSE06 band edges of a bulk crystal in our DFT code, 2 runs (3 to 10 atoms): 7 to 12 s each on 16 vCPUs (AMD EPYC, Intel Xeon).", "r²SCAN+rVV10 relaxation of a slab in our DFT code, 3 runs (40 to 124 atoms): 73 to 273 s each on 16 vCPUs (Intel Xeon).", "r²SCAN+rVV10 single point of a slab in our DFT code, 3 runs (40 to 124 atoms): 50 to 217 s each on 16 vCPUs (Intel Xeon)."]}